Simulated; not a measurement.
{"material": "Pna2₁ LiB₃O₅(100) on P-1 HfZrO₄(001) [baddeleyite (001)]", "family": "junctions of semiconductors and insulators", "design": {"substrate": "HfZrO4", "film": "LiB3O5", "fit": 1}, "method": "One abrupt interface between two stoichiometric slabs in vacuum, at 0 K, with the film strained to the substrate. Indices are on the axes of each space group's standard setting. Each crystal was relaxed beforehand in r²SCAN+rVV10 in VASP. The learned potential PET-MAD ranked its faces and endings, and with D3 chose the arrangement, and but for magnetic metals and some other magnets set the film's thinning and inner displacements and each slab's far face, which DFT holds as they are. r²SCAN+rVV10 in our DFT code (PAW, 480 eV, dipole correction) relaxed up to 6 Å on each side of the interface, and the same atoms of each slab alone, for up to three pairs of endings. The values are those of the pair with the highest work of separation less the cost of its two cuts, which is the potential's less what the bare slabs gain in DFT. Band edges are those of the unstrained bulk crystals in HSE06, plus any spin–orbit shift from r²SCAN in VASP, lined up by the atoms' potentials in each slab's middle, and followed to the interface along any field there.", "check_against_measurements": {"summary": "The valence offsets were compared with published measurements on 103 pairs, whatever face was measured, and the conduction offsets on 40, many of them derived from measured gaps. They were 0.91 and 0.93 eV off (root mean square). Half of the valence offsets were within 0.38 eV, but 19 missed by over 1 eV, and the worst by 3.9 eV. Sorted afterwards, those with a face that is said to be made neutral by a partly filled plane, or with a warning of a field, did no better than predicting no change, and those with a gap of over 6 eV were about 1.2 eV off. The work and the dipole are unchecked. About a fifth of the library was added after this comparison: most of its magnets, ordered alloys and semimetals, every crystal of over 24 atoms, and those with Pr, Nd or a noble gas.", "properties": {"valence offset": {"bar": "missed, with a mean error in a change of 0.92 eV, against a bar of 0.35 and 1.76 for predicting no change", "least_change_taken_as_resolved": "0.95 eV"}, "conduction offset": {"bar": "missed, with a mean error in a change of 0.70 eV, against a bar of 0.35 and 1.42 for predicting no change", "least_change_taken_as_resolved": "0.95 eV"}}}, "warnings": ["HfZrO₄ is a small ordered cell, which stands for a crystal whose mixed atoms are usually disordered. Its gap and band edges may differ from a random one's by a few tenths of an eV.", "Only those faces of LiB₃O₅ that have small cells were tried, so it may have one of lower energy.", "Nothing tests how far the two crystals would react in time, or whether this interface could be grown. Other faces, endings or oxygen contents can give very different values."], "caution": "Some of these results are doubtful; see the notes after them.", "substrate": {"formula": "HfZrO4", "space_group": "P-1", "lattice_lengths_A": [5.118, 5.194, 5.295], "face": "(001)", "cells_in_the_ending": 1, "outer_planes_before_relaxing": "O, ZrO at 0.8 Å, HfO at 1.6 Å, O₂ at 2.5 Å (the cut goes through a plane of O₂, and leaves it partly filled, with O)", "on_the_relaxed_bare_face": "each element's outermost atom lies at a depth of 0.0 Å for O, 0.9 Å for Zr and 1.2 Å for Hf", "hse06_gap_eV": 5.37, "r2scan_rvv10_gap_without_spin_orbit_coupling_eV": 4.29, "spin_orbit_coupling_included": true, "bare_ionisation_energy_eV": 8.3, "bare_electron_affinity_eV": 2.93}, "film": {"formula": "LiB3O5", "space_group": "Pna2_1", "lattice_lengths_A": [8.302, 7.328, 5.168], "face": "(100)", "cells_in_the_ending": 1, "outer_planes_before_relaxing": "O, B at 0.4 Å, BO at 0.7 Å, LiO₂ at 1.2 Å (the cut goes through a plane of O₂, and leaves it partly filled, with O)", "on_the_relaxed_bare_face": "each element's outermost atom lies at a depth of 0.0 Å for O, 0.4 Å for B and 1.0 Å for Li", "note": "The lattice lengths are the unstrained crystal's, and the bare levels the strained film's.", "hse06_gap_eV": 8.42, "r2scan_rvv10_gap_without_spin_orbit_coupling_eV": 7.15, "spin_orbit_coupling_included": false, "bare_ionisation_energy_eV": 8.82, "bare_electron_affinity_eV": 0.4}, "fit": "2 cells of LiB₃O₅(100) on 3 of HfZrO₄(001), with [001] along [010], in 79.7 Å² and 324 atoms; the film is strained by +4.8% and +0.5% in the plane and −1.7% along its normal", "values": {"valence_offset_eV": -0.32, "conduction_offset_eV": 2.73, "work_of_separation_J_per_m2": 1.11, "shortest_distance_across_A": 1.46, "interface_dipole_eV": 0.21, "alignment": "straddling (type I), with the lower conduction edge in HfZrO₄ and the higher valence edge in HfZrO₄"}, "standard_errors": {}, "definitions": {"valence_offset_eV": "The film's valence edge less the substrate's.", "conduction_offset_eV": "The film's conduction edge less the substrate's.", "work_of_separation_J_per_m2": "The energy to part the interface into two relaxed slabs, with the film still strained.", "shortest_distance_across_A": "The shortest distance between an atom of the substrate and one of the film.", "interface_dipole_eV": "How far joining raises the film's levels against the substrate's, from where a common vacuum level puts them."}, "search": ["the learned potential PET-MAD, with D3's dispersion, relaxed 64 placings of 4 pairs of endings, and has a work of separation of 1.10 J/m² for this one", "HfZrO₄ ends, before relaxing and in one cell of its face, in O, ZrO at 0.8 Å, HfO at 1.6 Å, O₂ at 2.5 Å (the cut goes through a plane of O₂, and leaves it partly filled, with O)", "LiB₃O₅ ends, before relaxing and in one cell of its face, in O, B at 0.4 Å, BO at 0.7 Å, LiO₂ at 1.2 Å (the cut goes through a plane of O₂, and leaves it partly filled, with O)", "HfZrO₄'s indices are on its ordered cell's axes, and its (001) is the (001) face of its parent baddeleyite"], "other_endings": ["in the same DFT with LiB₃O₅ ending in LiO, B at 1.1 Å, O₂ at 1.6 Å, BO at 2.3 Å (the cut goes through a plane of LiO₂, and leaves it partly filled, with LiO), which ranks 0.15 J/m² behind: valence offset −2.35 eV, conduction offset +0.70 eV, dipole −1.30 eV and work of separation 1.11 J/m², with a bare ionisation energy of 9.35 eV for LiB₃O₅ and B–O nearest across (its joined cell's furthest atom, of Li, moved 2.25 Å; less sure, for a rearranged joined cell)", "in the same DFT with HfZrO₄ ending in O, HfO at 0.8 Å, ZrO at 1.5 Å, O₂ at 2.5 Å (the cut goes through a plane of O₂, and leaves it partly filled, with O), which ranks 0.16 J/m² behind: valence offset −0.23 eV, conduction offset +2.82 eV, dipole +0.23 eV and work of separation 1.00 J/m², with a bare ionisation energy of 8.36 eV for HfZrO₄ and B–O nearest across (its joined cell's furthest atom, of O, moved 1.38 Å; less sure, for a rearranged joined cell)"], "bonding": "shortest distance across 1.46 Å (B–O, the film's atom first); contacts within 1.17 times their covalent radii and 0.7 Å of both atoms' shortest: B–O 2.5 per nm² at 1.46–1.47 Å, O–Zr 2.5 per nm² at 2.00–2.15 Å, Li–O 1.3 per nm² at 2.04 Å", "structure": {"cell_A": [[0.012, 5.194, 0.0], [-15.355, 0.0, 0.0], [0.0, 0.0, 56.0]], "symbols": "O O Zr Hf O O O O Hf Zr O O O O Zr Hf O O O O Hf Zr O O O O Zr Hf O O O O Hf Zr O O O O Zr Hf O O O O Hf Zr O O O O Zr Hf O O O O Hf Zr O O O O Zr Hf O O O O Hf Zr O O O O Zr Hf O O O O Hf Zr O O O O Zr Hf O O O O Hf Zr O O O O Zr Hf O O O O Hf Zr O O O O Zr Hf O O O O Hf Zr O O O O Zr Hf O O O O Hf Zr O O O O Zr Hf O O O O Hf Zr O O O B B O O O Li O B B O Li O O O B B O O B B O O O Li O B B O Li O O O B B O O B B O O O Li O B B O Li O O O B B O O B B O O O Li O B B O Li O O O B B O O B B O O O Li O B B O Li O O O B B O O B B O O O Li O B B O Li O O O B B O O B B O O O Li O B B O Li O O O B B O O B B O O O Li O B B O Li O O O B B O O B B O O O Li O B B O Li O O O B B O O B B O O O Li O B B O Li O O O B B O", "substrate_atoms": 144, "positions_from_the_learned_potential_A": [[-7.43, 3.72, 7.16], [-5.13, 1.07, 7.5], [-8.67, 5.01, 8.06], [-6.3, 2.48, 8.34], [-9.88, 3.68, 8.82], [-7.87, 1.36, 9.23], [-7.49, 4.0, 9.73], [-5.55, 1.72, 10.27], [-8.97, 2.86, 10.64], [-6.73, 0.26, 11.02], [-10.17, 4.31, 11.39], [-8.32, 1.36, 11.98], [-7.84, 3.86, 12.29], [-6.02, 0.89, 12.98], [-9.4, 5.0, 13.26], [-7.19, 2.41, 13.68], [-5.46, 3.48, 13.96], [-8.75, 1.3, 14.66], [-8.26, 3.94, 14.88], [-6.43, 1.76, 15.58], [-9.82, 2.83, 15.86], [-7.61, 0.24, 16.29], [-5.87, 4.34, 16.56], [-9.19, 1.37, 17.28], [-8.68, 3.86, 17.49], [-6.88, 0.88, 18.2], [-5.14, 4.99, 18.48], [-8.05, 2.4, 18.91], [-6.32, 3.47, 19.18], [-9.62, 1.28, 19.89], [-9.12, 3.93, 20.1], [-7.29, 1.75, 20.81], [-5.57, 2.82, 21.08], [-8.47, 0.23, 21.51], [-6.73, 4.33, 21.79], [-10.05, 1.35, 22.49], [-9.55, 3.85, 22.76], [-7.72, 0.91, 23.38], [-6.0, 5.01, 23.74], [-8.92, 2.36, 24.11], [-7.22, 3.5, 24.42], [-5.32, 1.27, 25.05], [-9.99, 3.89, 25.48], [-8.05, 1.57, 25.96], [-6.52, 2.85, 26.31], [-9.26, 0.23, 26.72], [-7.74, 4.15, 27.16], [-5.33, 1.84, 27.59], [-2.31, 3.72, 7.16], [-0.01, 1.07, 7.5], [-3.55, 5.01, 8.06], [-1.18, 2.48, 8.34], [-4.76, 3.68, 8.82], [-2.76, 1.36, 9.23], [-2.37, 4.0, 9.73], [-0.43, 1.72, 10.27], [-3.85, 2.86, 10.64], [-1.61, 0.26, 11.02], [-5.05, 4.31, 11.39], [-3.2, 1.36, 11.98], [-2.72, 3.86, 12.29], [-0.9, 0.89, 12.98], [-4.28, 5.0, 13.26], [-2.07, 2.41, 13.68], [-0.34, 3.48, 13.96], [-3.63, 1.3, 14.66], [-3.14, 3.94, 14.88], [-1.31, 1.76, 15.58], [-4.7, 2.83, 15.86], [-2.49, 0.24, 16.29], [-0.75, 4.34, 16.56], [-4.07, 1.37, 17.28], [-3.56, 3.86, 17.49], [-1.76, 0.88, 18.2], [-0.02, 4.99, 18.48], [-2.93, 2.4, 18.91], [-1.21, 3.47, 19.18], [-4.5, 1.28, 19.89], [-4.0, 3.93, 20.1], [-2.18, 1.75, 20.81], [-0.45, 2.82, 21.08], [-3.36, 0.23, 21.51], [-1.62, 4.33, 21.79], [-4.92, 1.36, 22.48], [-4.44, 3.86, 22.78], [-2.62, 0.88, 23.42], [-0.89, 4.97, 23.73], [-3.82, 2.37, 24.13], [-2.04, 3.44, 24.39], [-0.17, 1.21, 25.1], [-4.87, 3.93, 25.52], [-2.95, 1.67, 25.99], [-1.32, 2.77, 26.29], [-3.95, 0.16, 26.8], [-2.23, 4.32, 27.06], [-0.36, 1.65, 27.72], [-12.54, 3.72, 7.16], [-10.25, 1.07, 7.5], [-13.79, 5.01, 8.06], [-11.42, 2.48, 8.34], [-15.0, 3.68, 8.82], [-12.99, 1.36, 9.23], [-12.6, 4.0, 9.73], [-10.67, 1.72, 10.27], [-14.09, 2.86, 10.64], [-11.85, 0.26, 11.02], [-15.29, 4.31, 11.39], [-13.44, 1.36, 11.98], [-12.96, 3.86, 12.29], [-11.14, 0.89, 12.98], [-14.52, 5.0, 13.26], [-12.31, 2.41, 13.68], [-10.58, 3.48, 13.96], [-13.87, 1.3, 14.66], [-13.38, 3.94, 14.88], [-11.55, 1.76, 15.58], [-14.94, 2.83, 15.86], [-12.73, 0.24, 16.29], [-10.99, 4.34, 16.56], [-14.31, 1.37, 17.28], [-13.8, 3.86, 17.49], [-12.0, 0.88, 18.2], [-10.26, 4.99, 18.48], [-13.17, 2.4, 18.91], [-11.44, 3.47, 19.18], [-14.73, 1.28, 19.89], [-14.24, 3.93, 20.1], [-12.41, 1.75, 20.81], [-10.68, 2.82, 21.08], [-13.59, 0.23, 21.51], [-11.85, 4.33, 21.79], [-15.16, 1.35, 22.49], [-14.67, 3.84, 22.76], [-12.87, 0.83, 23.44], [-11.15, 4.94, 23.73], [-14.04, 2.36, 24.13], [-12.26, 3.36, 24.37], [-10.42, 1.22, 25.06], [-15.04, 3.86, 25.48], [-13.2, 1.62, 26.02], [-11.55, 2.71, 26.34], [-14.27, 0.15, 26.76], [-12.61, 4.25, 26.99], [-10.49, 1.57, 27.67], [-0.55, 3.06, 48.84], [-7.2, 3.8, 48.34], [-1.86, 3.36, 48.4], [-2.86, 2.55, 48.24], [-5.94, 3.22, 48.14], [-15.06, 5.08, 47.87], [-4.03, 3.98, 47.75], [-2.06, 4.71, 47.96], [-0.99, 0.15, 47.4], [-6.09, 2.39, 47.04], [-5.14, 1.44, 46.73], [-3.04, 1.66, 46.6], [-7.19, 2.56, 46.28], [-1.19, 0.88, 46.28], [-4.56, 4.6, 45.84], [-5.52, 0.41, 45.86], [-0.09, 1.48, 45.5], [-6.7, 0.45, 45.17], [-2.85, 3.03, 45.02], [-3.99, 3.96, 44.64], [-1.67, 3.05, 44.34], [-0.7, 2.06, 44.3], [-5.09, 3.19, 44.02], [-3.52, 4.99, 43.74], [-6.9, 4.15, 43.75], [-1.32, 4.13, 43.54], [-2.32, 5.0, 43.11], [-4.8, 2.37, 42.97], [-5.8, 1.49, 42.56], [-0.24, 1.57, 42.33], [-3.62, 2.42, 42.3], [-2.05, 0.62, 42.06], [-6.42, 4.63, 41.76], [-5.46, 0.43, 41.73], [-3.15, 1.37, 41.41], [-4.28, 0.42, 41.03], [-0.43, 3.02, 40.95], [-6.98, 3.97, 40.58], [-1.61, 3.02, 40.25], [-2.58, 2.03, 40.22], [-5.88, 3.21, 39.92], [-15.13, 5.01, 39.68], [-4.07, 4.17, 39.65], [-1.96, 4.08, 39.42], [-0.95, 4.97, 39.01], [-6.17, 2.4, 38.87], [-5.16, 1.53, 38.44], [-3.07, 1.56, 38.23], [-7.36, 2.39, 38.24], [-1.26, 0.59, 37.96], [-4.55, 4.66, 37.66], [-5.53, 0.45, 37.64], [-0.16, 1.36, 37.33], [-6.72, 0.41, 36.96], [-2.87, 3.01, 36.86], [-3.99, 3.96, 36.49], [-1.68, 3.05, 36.18], [-0.72, 2.07, 36.16], [-5.09, 3.19, 35.86], [-3.52, 4.99, 35.58], [-6.9, 4.15, 35.59], [-1.32, 4.13, 35.37], [-2.32, 5.0, 34.95], [-4.8, 2.37, 34.81], [-5.8, 1.49, 34.4], [-0.24, 1.57, 34.16], [-3.62, 2.42, 34.14], [-2.06, 0.62, 33.89], [-6.39, 4.62, 33.64], [-5.45, 0.42, 33.59], [-3.14, 1.38, 33.25], [-4.27, 0.42, 32.88], [-0.43, 3.03, 32.73], [-7.0, 4.01, 32.45], [-1.59, 3.03, 32.02], [-2.6, 2.06, 32.06], [-5.87, 3.39, 31.73], [-15.17, 5.07, 31.52], [-3.98, 3.86, 31.86], [-1.95, 4.09, 31.18], [-0.94, 4.99, 30.8], [-6.06, 2.65, 30.6], [-4.99, 2.07, 30.01], [-3.12, 1.17, 30.08], [-7.36, 2.44, 30.16], [-1.2, 0.61, 29.73], [-4.22, 0.19, 28.78], [-5.3, 1.15, 28.88], [-0.07, 1.34, 29.11], [-6.58, 0.5, 29.07], [-8.23, 3.06, 48.84], [-14.88, 3.8, 48.34], [-9.53, 3.36, 48.4], [-10.53, 2.55, 48.24], [-13.61, 3.22, 48.14], [-7.38, 5.08, 47.87], [-11.7, 3.98, 47.75], [-9.74, 4.71, 47.96], [-8.67, 0.15, 47.4], [-13.76, 2.39, 47.04], [-12.82, 1.44, 46.73], [-10.72, 1.66, 46.6], [-14.86, 2.56, 46.28], [-8.86, 0.88, 46.28], [-12.24, 4.6, 45.84], [-13.19, 0.41, 45.86], [-7.77, 1.48, 45.5], [-14.38, 0.45, 45.17], [-10.53, 3.03, 45.02], [-11.67, 3.96, 44.64], [-9.35, 3.05, 44.34], [-8.38, 2.06, 44.3], [-12.77, 3.19, 44.02], [-11.2, 4.99, 43.74], [-14.57, 4.15, 43.75], [-9.0, 4.13, 43.54], [-10.0, 5.0, 43.11], [-12.48, 2.37, 42.97], [-13.48, 1.49, 42.56], [-7.92, 1.57, 42.33], [-11.3, 2.42, 42.3], [-9.73, 0.62, 42.06], [-14.09, 4.63, 41.76], [-13.14, 0.43, 41.73], [-10.83, 1.37, 41.41], [-11.95, 0.42, 41.03], [-8.11, 3.02, 40.95], [-14.66, 3.97, 40.58], [-9.29, 3.02, 40.25], [-10.26, 2.03, 40.22], [-13.56, 3.21, 39.92], [-7.46, 5.01, 39.68], [-11.75, 4.17, 39.65], [-9.63, 4.08, 39.42], [-8.63, 4.97, 39.01], [-13.85, 2.4, 38.87], [-12.84, 1.53, 38.44], [-10.74, 1.56, 38.23], [-15.04, 2.39, 38.24], [-8.94, 0.59, 37.96], [-12.23, 4.66, 37.66], [-13.2, 0.45, 37.64], [-7.84, 1.36, 37.33], [-14.39, 0.41, 36.96], [-10.55, 3.01, 36.86], [-11.67, 3.96, 36.49], [-9.36, 3.05, 36.18], [-8.39, 2.07, 36.16], [-12.77, 3.19, 35.86], [-11.2, 4.99, 35.58], [-14.57, 4.15, 35.59], [-9.0, 4.13, 35.37], [-10.0, 5.0, 34.95], [-12.48, 2.37, 34.81], [-13.48, 1.49, 34.4], [-7.92, 1.57, 34.16], [-11.3, 2.42, 34.14], [-9.72, 0.62, 33.91], [-14.08, 4.63, 33.56], [-13.12, 0.42, 33.56], [-10.82, 1.37, 33.25], [-11.94, 0.42, 32.88], [-8.08, 3.01, 32.78], [-14.66, 4.0, 32.36], [-9.27, 2.97, 32.08], [-10.22, 1.99, 32.09], [-13.61, 3.28, 31.66], [-7.56, 5.09, 31.65], [-11.73, 4.1, 31.38], [-9.63, 4.01, 31.21], [-8.68, 4.94, 30.92], [-13.83, 2.55, 30.53], [-12.76, 1.84, 30.04], [-10.77, 1.24, 29.61], [-15.05, 2.45, 29.94], [-8.83, 0.58, 29.81], [-11.99, 4.87, 29.7], [-12.97, 0.53, 29.57], [-7.56, 1.18, 29.65], [-14.23, 0.35, 28.91]], "relaxed_positions_A": [[-7.43, 3.72, 7.16], [-5.13, 1.07, 7.5], [-8.67, 5.01, 8.06], [-6.3, 2.48, 8.34], [-9.88, 3.68, 8.82], [-7.87, 1.36, 9.23], [-7.49, 4.0, 9.73], [-5.55, 1.72, 10.27], [-8.97, 2.86, 10.64], [-6.73, 0.26, 11.02], [-10.17, 4.31, 11.39], [-8.32, 1.36, 11.98], [-7.84, 3.86, 12.29], [-6.02, 0.89, 12.98], [-9.4, 5.0, 13.26], [-7.19, 2.41, 13.68], [-5.46, 3.48, 13.96], [-8.75, 1.3, 14.66], [-8.26, 3.94, 14.88], [-6.43, 1.76, 15.58], [-9.82, 2.83, 15.86], [-7.61, 0.24, 16.29], [-5.87, 4.34, 16.56], [-9.19, 1.37, 17.28], [-8.68, 3.86, 17.49], [-6.88, 0.88, 18.2], [-5.14, 4.99, 18.48], [-8.05, 2.4, 18.91], [-6.32, 3.47, 19.18], [-9.62, 1.28, 19.89], [-9.12, 3.93, 20.1], [-7.29, 1.75, 20.81], [-5.57, 2.82, 21.08], [-8.47, 0.23, 21.51], [-6.73, 4.33, 21.79], [-10.06, 1.35, 22.49], [-9.55, 3.85, 22.75], [-7.73, 0.9, 23.39], [-6.0, 5.0, 23.74], [-8.92, 2.36, 24.11], [-7.21, 3.48, 24.4], [-5.32, 1.26, 25.05], [-9.99, 3.88, 25.47], [-8.06, 1.58, 25.97], [-6.52, 2.85, 26.31], [-9.28, 0.24, 26.73], [-7.73, 4.17, 27.13], [-5.34, 1.85, 27.59], [-2.31, 3.72, 7.16], [-0.01, 1.07, 7.5], [-3.55, 5.01, 8.06], [-1.18, 2.48, 8.34], [-4.76, 3.68, 8.82], [-2.76, 1.36, 9.23], [-2.37, 4.0, 9.73], [-0.43, 1.72, 10.27], [-3.85, 2.86, 10.64], [-1.61, 0.26, 11.02], [-5.05, 4.31, 11.39], [-3.2, 1.36, 11.98], [-2.72, 3.86, 12.29], [-0.9, 0.89, 12.98], [-4.28, 5.0, 13.26], [-2.07, 2.41, 13.68], [-0.34, 3.48, 13.96], [-3.63, 1.3, 14.66], [-3.14, 3.94, 14.88], [-1.31, 1.76, 15.58], [-4.7, 2.83, 15.86], [-2.49, 0.24, 16.29], [-0.75, 4.34, 16.56], [-4.07, 1.37, 17.28], [-3.56, 3.86, 17.49], [-1.76, 0.88, 18.2], [-0.02, 4.99, 18.48], [-2.93, 2.4, 18.91], [-1.21, 3.47, 19.18], [-4.5, 1.28, 19.89], [-4.0, 3.93, 20.1], [-2.18, 1.75, 20.81], [-0.45, 2.82, 21.08], [-3.36, 0.23, 21.51], [-1.62, 4.33, 21.79], [-4.92, 1.36, 22.48], [-4.44, 3.86, 22.77], [-2.62, 0.86, 23.43], [-0.89, 4.97, 23.72], [-3.81, 2.37, 24.13], [-2.04, 3.42, 24.37], [-0.18, 1.21, 25.1], [-4.87, 3.92, 25.5], [-2.96, 1.7, 26.0], [-1.32, 2.77, 26.28], [-3.96, 0.18, 26.78], [-2.21, 4.35, 27.01], [-0.36, 1.68, 27.72], [-12.54, 3.72, 7.16], [-10.25, 1.07, 7.5], [-13.79, 5.01, 8.06], [-11.42, 2.48, 8.34], [-15.0, 3.68, 8.82], [-12.99, 1.36, 9.23], [-12.6, 4.0, 9.73], [-10.67, 1.72, 10.27], [-14.09, 2.86, 10.64], [-11.85, 0.26, 11.02], [-15.29, 4.31, 11.39], [-13.44, 1.36, 11.98], [-12.96, 3.86, 12.29], [-11.14, 0.89, 12.98], [-14.52, 5.0, 13.26], [-12.31, 2.41, 13.68], [-10.58, 3.48, 13.96], [-13.87, 1.3, 14.66], [-13.38, 3.94, 14.88], [-11.55, 1.76, 15.58], [-14.94, 2.83, 15.86], [-12.73, 0.24, 16.29], [-10.99, 4.34, 16.56], [-14.31, 1.37, 17.28], [-13.8, 3.86, 17.49], [-12.0, 0.88, 18.2], [-10.26, 4.99, 18.48], [-13.17, 2.4, 18.91], [-11.44, 3.47, 19.18], [-14.73, 1.28, 19.89], [-14.24, 3.93, 20.1], [-12.41, 1.75, 20.81], [-10.68, 2.82, 21.08], [-13.59, 0.23, 21.51], [-11.85, 4.33, 21.79], [-15.16, 1.35, 22.49], [-14.67, 3.84, 22.75], [-12.88, 0.82, 23.44], [-11.15, 4.93, 23.73], [-14.03, 2.36, 24.12], [-12.25, 3.35, 24.35], [-10.43, 1.22, 25.07], [-15.04, 3.86, 25.46], [-13.21, 1.64, 26.03], [-11.55, 2.72, 26.34], [-14.28, 0.17, 26.75], [-12.6, 4.28, 26.95], [-10.51, 1.6, 27.67], [-0.54, 3.07, 48.83], [-7.2, 3.81, 48.34], [-1.85, 3.37, 48.4], [-2.85, 2.56, 48.23], [-5.93, 3.23, 48.13], [-15.05, 5.09, 47.87], [-4.02, 3.99, 47.74], [-2.05, 4.72, 47.95], [-0.99, 0.16, 47.39], [-6.08, 2.4, 47.03], [-5.13, 1.45, 46.72], [-3.04, 1.66, 46.6], [-7.18, 2.57, 46.27], [-1.18, 0.89, 46.27], [-4.56, 4.61, 45.83], [-5.51, 0.42, 45.85], [-0.09, 1.49, 45.5], [-6.7, 0.46, 45.16], [-2.85, 3.04, 45.02], [-3.98, 3.97, 44.64], [-1.67, 3.06, 44.33], [-0.69, 2.07, 44.3], [-5.09, 3.2, 44.01], [-3.51, 5.0, 43.73], [-6.89, 4.16, 43.74], [-1.31, 4.14, 43.53], [-2.32, 5.01, 43.1], [-4.79, 2.38, 42.96], [-5.8, 1.5, 42.55], [-0.23, 1.58, 42.32], [-3.62, 2.43, 42.3], [-2.05, 0.63, 42.05], [-6.41, 4.64, 41.75], [-5.45, 0.44, 41.73], [-3.15, 1.38, 41.4], [-4.27, 0.43, 41.02], [-0.43, 3.03, 40.94], [-6.98, 3.98, 40.57], [-1.61, 3.03, 40.24], [-2.58, 2.04, 40.21], [-5.88, 3.22, 39.92], [-15.13, 5.02, 39.67], [-4.06, 4.18, 39.65], [-1.95, 4.09, 39.41], [-0.95, 4.98, 39.0], [-6.16, 2.41, 38.86], [-5.15, 1.54, 38.44], [-3.06, 1.57, 38.22], [-7.36, 2.4, 38.24], [-1.25, 0.6, 37.95], [-4.54, 4.67, 37.65], [-5.52, 0.46, 37.63], [-0.15, 1.37, 37.32], [-6.71, 0.42, 36.95], [-2.87, 3.02, 36.85], [-3.99, 3.97, 36.48], [-1.68, 3.06, 36.17], [-0.71, 2.08, 36.15], [-5.09, 3.2, 35.85], [-3.51, 5.0, 35.57], [-6.89, 4.16, 35.58], [-1.31, 4.14, 35.37], [-2.32, 5.01, 34.94], [-4.79, 2.38, 34.8], [-5.8, 1.5, 34.39], [-0.23, 1.58, 34.16], [-3.62, 2.43, 34.13], [-2.05, 0.63, 33.88], [-6.4, 4.62, 33.64], [-5.45, 0.42, 33.59], [-3.14, 1.38, 33.24], [-4.27, 0.42, 32.87], [-0.43, 3.04, 32.71], [-7.0, 4.02, 32.44], [-1.59, 3.03, 32.0], [-2.6, 2.07, 32.05], [-5.86, 3.39, 31.72], [-15.14, 5.07, 31.49], [-3.98, 3.87, 31.87], [-1.94, 4.09, 31.15], [-0.93, 5.0, 30.78], [-6.05, 2.66, 30.6], [-4.98, 2.07, 30.0], [-3.11, 1.21, 30.1], [-7.35, 2.45, 30.14], [-1.18, 0.63, 29.72], [-4.2, 0.19, 28.77], [-5.28, 1.14, 28.88], [-0.05, 1.35, 29.1], [-6.56, 0.48, 29.09], [-8.22, 3.07, 48.83], [-14.87, 3.81, 48.34], [-9.53, 3.37, 48.4], [-10.53, 2.56, 48.23], [-13.61, 3.23, 48.13], [-7.38, 5.09, 47.87], [-11.7, 3.99, 47.74], [-9.73, 4.72, 47.95], [-8.66, 0.16, 47.39], [-13.76, 2.4, 47.03], [-12.81, 1.45, 46.72], [-10.71, 1.66, 46.6], [-14.86, 2.57, 46.27], [-8.86, 0.89, 46.27], [-12.23, 4.61, 45.83], [-13.19, 0.42, 45.85], [-7.76, 1.49, 45.5], [-14.37, 0.46, 45.16], [-10.53, 3.04, 45.02], [-11.66, 3.97, 44.64], [-9.34, 3.06, 44.33], [-8.37, 2.07, 44.3], [-12.76, 3.2, 44.01], [-11.19, 5.0, 43.73], [-14.57, 4.16, 43.74], [-8.99, 4.14, 43.53], [-10.0, 5.01, 43.1], [-12.47, 2.38, 42.96], [-13.47, 1.5, 42.55], [-7.91, 1.58, 42.32], [-11.3, 2.43, 42.3], [-9.72, 0.63, 42.05], [-14.09, 4.64, 41.75], [-13.13, 0.44, 41.73], [-10.83, 1.38, 41.4], [-11.95, 0.43, 41.02], [-8.11, 3.03, 40.94], [-14.66, 3.98, 40.57], [-9.29, 3.03, 40.24], [-10.26, 2.04, 40.21], [-13.55, 3.22, 39.92], [-7.45, 5.02, 39.67], [-11.74, 4.18, 39.65], [-9.63, 4.09, 39.41], [-8.62, 4.98, 39.0], [-13.84, 2.41, 38.86], [-12.83, 1.54, 38.44], [-10.74, 1.57, 38.22], [-15.03, 2.4, 38.24], [-8.93, 0.6, 37.95], [-12.22, 4.67, 37.65], [-13.2, 0.46, 37.63], [-7.83, 1.37, 37.32], [-14.39, 0.42, 36.95], [-10.54, 3.02, 36.85], [-11.66, 3.97, 36.48], [-9.35, 3.06, 36.17], [-8.39, 2.08, 36.15], [-12.76, 3.2, 35.85], [-11.19, 5.0, 35.57], [-14.57, 4.16, 35.58], [-8.99, 4.14, 35.37], [-10.0, 5.01, 34.94], [-12.47, 2.38, 34.8], [-13.47, 1.5, 34.39], [-7.91, 1.58, 34.16], [-11.3, 2.43, 34.13], [-9.72, 0.63, 33.9], [-14.09, 4.64, 33.56], [-13.12, 0.43, 33.56], [-10.82, 1.37, 33.24], [-11.94, 0.43, 32.88], [-8.08, 3.02, 32.77], [-14.65, 4.0, 32.35], [-9.27, 2.97, 32.06], [-10.22, 1.99, 32.07], [-13.59, 3.28, 31.67], [-7.55, 5.09, 31.64], [-11.72, 4.13, 31.41], [-9.62, 4.01, 31.19], [-8.67, 4.95, 30.9], [-13.81, 2.55, 30.54], [-12.74, 1.81, 30.07], [-10.78, 1.26, 29.66], [-15.02, 2.47, 29.92], [-8.82, 0.59, 29.8], [-11.99, 4.83, 29.68], [-12.96, 0.51, 29.57], [-7.54, 1.18, 29.65], [-14.22, 0.36, 28.89]], "largest_force_eV_per_A": 0.05}, "notes_on_the_results": {"warnings": ["HfZrO₄'s bare levels, and so the dipole, are those of its partly filled plane, and may be far from a real surface's. So may the line-up, where the crystals hardly bond.", "In the slab of LiB₃O₅, the elements' potentials have shifted from the bulk's by amounts that differ by 0.30 eV, and their mean places its edges.", "LiB₃O₅'s bare levels, and so the dipole, are those of its partly filled plane, and may be far from a real surface's. So may the line-up, where the crystals hardly bond."]}, "run_times": ["structure search with the learned potential PET-MAD and D3 (324 atoms): 3,155 s on 16 vCPUs (AMD EPYC).", "r²SCAN+rVV10 potentials and edges of a bulk crystal in our DFT code, 2 runs (12 to 36 atoms): 6 to 8 s each on 16 vCPUs (AMD EPYC).", "HSE06 band edges of a bulk crystal in our DFT code (12 atoms): 9 s on 16 vCPUs (AMD EPYC).", "HSE06 band edges of a bulk crystal in our DFT code (36 atoms): 11 s on 60 vCPUs (AMD EPYC).", "r²SCAN+rVV10 relaxation of a slab in our DFT code, 7 runs (144 to 324 atoms): 184 to 3,366 s each on 16 vCPUs (AMD EPYC, Intel Xeon).", "r²SCAN+rVV10 single point of a slab in our DFT code, 7 runs (144 to 324 atoms): 91 to 428 s each on 16 vCPUs (AMD EPYC, Intel Xeon)."]}